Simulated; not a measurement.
{"step": "NH3* + I* → NH2* + HI*", "face": "IrAl(110)", "method": "r²SCAN+rVV10 single points in two plane-wave PAW programs, our DFT code and VASP 6.6.1 (at 600 eV, mostly on its GW or hard potentials, with real-space projectors and from a rough start in RPBE), on a saddle and the minima on its two sides, as rev-vdW-DF2 made them from a learned potential's path. They share the slab of 64 atoms, the k-mesh and the smearing. Both values are without spin, so that they can be compared. rev-vdW-DF2 found no moment at the saddle, though r²SCAN may have a lower, magnetic state. The minima needn't be the lowest states of the reactants and products, and a star marks what is adsorbed. This tests the programs, and says nothing of the functional's own error.", "bonded": {"before": "N to 1 Al; I to 1 Al and 2 Ir", "top": "N to 1 Al and 1 Ir; I to 1 Ir", "after": "N to 1 Al and 1 Ir; I to 1 Ir"}, "top_above_the_minimum_before_it_eV": {"our DFT code": 1.756, "VASP": 1.733, "difference": "0.023 eV, 1.3% of their mean size"}, "top_above_the_minimum_after_it_eV": {"our DFT code": 0.106, "VASP": 0.104, "difference": "0.002 eV, 1.9% of their mean size"}, "run_times": ["r²SCAN+rVV10 single point on a slab in our DFT code, with a search for lower electronic states, 3 runs (69 atoms): 142 to 240 s each on 16 vCPUs (AMD EPYC, Intel Xeon)."]}